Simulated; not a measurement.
{"material": "amorphous As₂₀Se₄₇.₂S₃₂.₈", "family": "chalcogenide glasses", "design": {"Ge": 0, "As": 20, "Sb": 0, "Si": 0, "Ga": 0, "chalcogens": {"Se": 59, "S": 41}}, "nominal_atomic_percent": {"As": 20, "Se": 47.2, "S": 32.8}, "method": "One small cell of this glass, which a learned potential quenched from the melt. r²SCAN-D3 in the DFT code relaxed the atoms without spin, in a cell whose volume the potential had set, and HSE06 was run on the result. A gap lies between a cell's highest filled and lowest empty levels at Γ. The gap without tail states leaves about four orbitals per hundred atoms out of each band. The formation energy is from the elements' crystals, with no correction. The quench is many orders of magnitude faster than any real melt's, and the glass has no hydrogen or pores, so a deposited film may be denser or lighter. This composition may crystallise or unmix when it is really melted. In tests r²SCAN-D3 lowered the potential's resting cells by 20 to 75 meV/atom, so the potential's structures are approximate.", "check_against_measurements": "None of these values has been checked against measurements.", "atoms_in_the_cell": {"As": 16, "S": 27, "Se": 38}, "shows_crystalline_order": false, "formation_energy_ev_per_atom": 0.016, "r2scan_gap_ev": 1.481, "r2scan_gap_without_tail_states_ev": 1.992, "hse06_gap_ev": 2.11, "hse06_gap_without_tail_states_ev": 2.629, "relaxation": {"converged": true, "steps": 65, "energy_change_ev": -6.789, "largest_force_left_ev_per_angstrom": 0.02}, "structure_from_the_learned_potential": {"cubic_cell_side_angstrom": 13.431, "positions_angstrom": {"As": [[6.952, 11.295, 9.764], [11.59, 8.805, 10.963], [11.578, 12.29, 4.01], [0.133, 10.84, 8.896], [4.664, 7.154, 12.597], [5.095, 5.431, 3.993], [1.313, 5.584, 4.534], [0.805, 2.801, 13.401], [0.995, 0.003, 11.12], [9.128, 9.226, 1.237], [9.087, 12.685, 12.217], [1.695, 9.08, 11.907], [8.624, 7.203, 11.708], [0.902, 0.207, 4.916], [8.919, 1.855, 2.457], [8.219, 9.034, 4.735]], "S": [[10.699, 3.034, 10.273], [9.922, 11.439, 8.468], [1.715, 9.778, 6.362], [2.97, 7.374, 11.101], [9.344, 9.514, 7.866], [6.653, 4.91, 2.419], [7.393, 13.349, 0.218], [1.651, 3.666, 11.468], [4.445, 9.056, 0.413], [6.564, 11.747, 5.75], [8.388, 5.046, 3.541], [0.344, 11.859, 3.634], [9.746, 3.977, 2.431], [0.909, 7.626, 3.631], [12.886, 11.74, 10.869], [10.513, 6.848, 10.511], [2.436, 9.121, 0.641], [7.732, 1.912, 0.467], [12.869, 8.682, 9.102], [5.586, 1.853, 3.557], [12.458, 4.239, 13.41], [2.654, 12.672, 8.09], [13.014, 1.108, 12.495], [7.414, 8.763, 2.649], [13.115, 4.464, 3.403], [8.074, 10.728, 11.655], [8.39, 0.631, 10.547]], "Se": [[3.443, 5.783, 0.785], [6.922, 0.197, 6.93], [11.04, 12.448, 1.628], [3.6, 1.127, 7.355], [8.479, 11.478, 4.688], [7.053, 2.994, 8.43], [12.112, 1.116, 4.739], [4.002, 0.321, 3.325], [4.836, 3.256, 5.096], [13.181, 7.821, 12.54], [6.642, 6.257, 5.676], [11.122, 9.342, 2.64], [13.335, 1.603, 8.392], [12.251, 3.653, 8.833], [6.894, 5.159, 9.408], [4.538, 3.78, 0.345], [4.385, 12.704, 11.683], [11.807, 11.543, 7.29], [8.657, 3.335, 6.744], [5.026, 7.1, 7.135], [13.079, 5.67, 1.532], [8.815, 1.153, 5.875], [4.752, 10.682, 10.552], [7.312, 9.165, 8.664], [1.997, 1.532, 3.198], [3.759, 3.042, 11.64], [2.567, 8.752, 4.568], [10.343, 0.958, 9.56], [10.974, 1.323, 1.314], [3.411, 11.217, 6.575], [3.554, 5.241, 7.239], [7.815, 4.925, 11.549], [1.659, 6.376, 8.121], [10.475, 8.156, 4.529], [13.417, 5.919, 6.553], [9.491, 6.954, 0.509], [1.758, 2.61, 7.31], [2.375, 12.469, 12.868]]}}, "structure_relaxed_by_dft": {"cubic_cell_side_angstrom": 13.431, "positions_angstrom": {"As": [[6.853, 11.219, 9.545], [12.436, 7.919, 11.729], [11.624, 12.874, 3.975], [0.308, 10.563, 9.494], [5.42, 7.399, 13.319], [5.05, 6.025, 4.05], [1.376, 6.296, 4.842], [1.181, 2.627, 0.155], [0.95, 13.296, 11.402], [9.905, 8.977, 0.979], [8.53, 12.351, 12.429], [2.444, 8.711, 11.729], [9.3, 6.684, 11.951], [1.285, 0.386, 4.101], [8.32, 1.433, 2.229], [7.308, 9.265, 3.719]], "S": [[11.576, 2.175, 10.501], [10.272, 10.775, 9.483], [3.356, 10.038, 6.159], [4.412, 7.7, 11.323], [9.481, 8.957, 9.013], [6.737, 5.609, 2.622], [6.631, 13.097, 0.118], [1.437, 3.105, 11.383], [4.73, 9.401, 0.732], [6.793, 12.334, 5.711], [8.23, 4.641, 3.751], [0.207, 11.826, 3.98], [9.239, 3.524, 2.4], [1.03, 8.391, 3.925], [13.218, 11.292, 11.586], [11.337, 6.039, 11.16], [2.715, 9.225, 0.525], [6.934, 1.658, 0.417], [12.794, 8.51, 9.575], [5.261, 2.659, 3.007], [12.752, 3.928, 0.605], [1.334, 12.813, 7.173], [0.025, 0.65, 13.315], [7.801, 9.571, 1.504], [13.104, 5.187, 3.852], [7.377, 10.51, 11.611], [8.328, 0.526, 10.856]], "Se": [[3.707, 6.027, 0.94], [8.47, 12.927, 6.997], [10.779, 12.282, 1.738], [1.855, 1.252, 8.176], [7.621, 11.647, 3.784], [6.401, 2.932, 8.966], [12.643, 1.547, 3.488], [4.655, 0.604, 3.33], [4.107, 3.813, 4.57], [1.068, 6.765, 12.176], [6.387, 6.4, 6.053], [10.936, 9.218, 3.141], [12.067, 2.519, 6.916], [11.346, 3.633, 8.834], [6.733, 4.976, 10.082], [4.421, 3.977, 13.423], [4.127, 13.053, 10.083], [11.892, 11.422, 8.096], [7.001, 2.899, 6.704], [4.543, 7.104, 7.265], [0.197, 5.619, 1.665], [8.962, 1.685, 6.287], [4.482, 10.843, 9.353], [7.48, 9.318, 8.127], [2.674, 0.238, 2.105], [3.581, 3.908, 11.275], [3.033, 9.257, 4.094], [10.371, 0.418, 9.972], [10.294, 0.97, 0.901], [3.202, 12.233, 6.011], [3.303, 5.083, 7.832], [8.26, 4.523, 11.858], [1.556, 6.413, 8.541], [9.319, 8.196, 4.461], [13.382, 6.436, 6.756], [9.755, 6.584, 0.889], [0.958, 2.92, 6.77], [3.202, 12.838, 12.219]]}}, "run_times": ["a learned potential's quench at 0.5 K/ps in LAMMPS, 4 melts to a run, 4 runs (399 to 400 atoms): 5,778 to 5,901 s each on 4 vCPUs (AMD EPYC).", "a learned potential's quench of 6 small cells in LAMMPS (80 atoms): 535 s on 4 vCPUs (AMD EPYC).", "r²SCAN-D3 relaxation, 6 runs (79 to 81 atoms): 294 to 717 s each on 16 vCPUs (AMD EPYC, Intel Xeon).", "r²SCAN-D3 single point, 6 runs (79 to 81 atoms): 12 to 19 s each on 16 vCPUs (AMD EPYC).", "HSE06 single point, 6 runs (79 to 81 atoms): 31 to 37 s each on 16 vCPUs (AMD EPYC, Intel Xeon)."]}